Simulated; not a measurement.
{"material": "R-3m Ba₃Nb₂O₈(01-12) on P-3m1 Pr₂O₂S(01-11)", "family": "junctions of semiconductors and insulators", "design": {"substrate": "Pr2O2S", "film": "Ba3Nb2O8", "fit": 1}, "method": "One abrupt interface between two stoichiometric slabs in vacuum, at 0 K, with the film strained to the substrate. Indices are on the axes of each space group's standard setting. Each crystal was relaxed beforehand in r²SCAN+rVV10 in VASP. The learned potential PET-MAD ranked its faces and endings, and with D3 chose the arrangement, and but for magnetic metals and some other magnets set the film's thinning and inner displacements and each slab's far face, which DFT holds as they are. r²SCAN+rVV10 in our DFT code (PAW, 480 eV, dipole correction) relaxed up to 6 Å on each side of the interface, and the same atoms of each slab alone, for up to three pairs of endings. The values are those of the pair with the highest work of separation less the cost of its two cuts, which is the potential's less what the bare slabs gain in DFT. Band edges are those of the unstrained bulk crystals in HSE06, plus any spin–orbit shift from r²SCAN in VASP, lined up by the atoms' potentials in each slab's middle, and followed to the interface along any field there.", "check_against_measurements": {"summary": "The valence offsets were compared with published measurements on 103 pairs, whatever face was measured, and the conduction offsets on 40, many of them derived from measured gaps. They were 0.91 and 0.93 eV off (root mean square). Half of the valence offsets were within 0.38 eV, but 19 missed by over 1 eV, and the worst by 3.9 eV. Sorted afterwards, those with a face that is said to be made neutral by a partly filled plane, or with a warning of a field, did no better than predicting no change, and those with a gap of over 6 eV were about 1.2 eV off. The work and the dipole are unchecked. About a fifth of the library was added after this comparison: most of its magnets, ordered alloys and semimetals, every crystal of over 24 atoms, and those with Pr, Nd or a noble gas.", "properties": {"valence offset": {"bar": "missed, with a mean error in a change of 0.92 eV, against a bar of 0.35 and 1.76 for predicting no change", "least_change_taken_as_resolved": "0.95 eV"}, "conduction offset": {"bar": "missed, with a mean error in a change of 0.70 eV, against a bar of 0.35 and 1.42 for predicting no change", "least_change_taken_as_resolved": "0.95 eV"}}}, "known_limit": "Our DFT code often warns that a k-mesh, which is shifted off Γ, lacks the crystal's symmetry. For 107 bulk crystals with that warning, the HSE06 gaps were within 0.1 eV of VASP's. Its effect on the slabs is untested.", "warnings": ["The 4f electrons of Pr are held in the core, as for a trivalent atom, by pslibrary's PAW files with an added f projector that was set by agreement with VASP.", "In real Pr₂O₂S, 4f levels can lie inside this gap, which may then be narrower by over 1 eV, with a higher valence edge, and neither code has them.", "Nothing tests how far the two crystals would react in time, or whether this interface could be grown. Other faces, endings or oxygen contents can give very different values."], "substrate": {"formula": "Pr2O2S", "space_group": "P-3m1", "lattice_lengths_A": [3.997, 3.997, 6.865], "face": "(01-11)", "cells_in_the_ending": 1, "outer_planes_before_relaxing": "O, PrS at 0.8 Å, Pr at 1.1 Å, O at 1.8 Å", "on_the_relaxed_bare_face": "each element's outermost atom lies at a depth of 0.0 Å for O, 0.6 Å for Pr and 0.6 Å for S", "hse06_gap_eV": 3.88, "r2scan_rvv10_gap_without_spin_orbit_coupling_eV": 3.16, "spin_orbit_coupling_included": true, "bare_ionisation_energy_eV": 5.8, "bare_electron_affinity_eV": 1.92}, "film": {"formula": "Ba3Nb2O8", "space_group": "R-3m", "lattice_lengths_A": [6.006, 6.006, 21.349], "face": "(01-12)", "cells_in_the_ending": 1, "outer_planes_before_relaxing": "O, BaO at 0.4 Å, Nb at 1.3 Å, BaO₂ at 2.1 Å", "on_the_relaxed_bare_face": "each element's outermost atom lies at a depth of 0.0 Å for O, 0.5 Å for Ba and 1.4 Å for Nb", "note": "The lattice lengths are the unstrained crystal's, and the bare levels the strained film's.", "hse06_gap_eV": 6.19, "r2scan_rvv10_gap_without_spin_orbit_coupling_eV": 5.24, "spin_orbit_coupling_included": true, "bare_ionisation_energy_eV": 6.75, "bare_electron_affinity_eV": 0.56}, "fit": "2 cells of Ba₃Nb₂O₈(01-12) on 3 of Pr₂O₂S(01-11), with [2-201] along [10-1-1], in 92.2 Å² and 194 atoms; the film is strained by −0.2% and −2.9% in the plane and +2.1% along its normal", "values": {"valence_offset_eV": -1.98, "conduction_offset_eV": 0.33, "work_of_separation_J_per_m2": 0.8, "shortest_distance_across_A": 2.46, "interface_dipole_eV": -1.03, "alignment": "straddling (type I), with the lower conduction edge in Pr₂O₂S and the higher valence edge in Pr₂O₂S"}, "standard_errors": {}, "definitions": {"valence_offset_eV": "The film's valence edge less the substrate's.", "conduction_offset_eV": "The film's conduction edge less the substrate's.", "work_of_separation_J_per_m2": "The energy to part the interface into two relaxed slabs, with the film still strained.", "shortest_distance_across_A": "The shortest distance between an atom of the substrate and one of the film.", "interface_dipole_eV": "How far joining raises the film's levels against the substrate's, from where a common vacuum level puts them."}, "search": ["the learned potential PET-MAD, with D3's dispersion, relaxed 32 placings, and has a work of separation of 0.81 J/m² for this one", "Pr₂O₂S ends, before relaxing and in one cell of its face, in O, PrS at 0.8 Å, Pr at 1.1 Å, O at 1.8 Å", "Ba₃Nb₂O₈ ends, before relaxing and in one cell of its face, in O, BaO at 0.4 Å, Nb at 1.3 Å, BaO₂ at 2.1 Å", "the potential has no spin, and was given La in place of Pr"], "other_endings": [], "bonding": "shortest distance across 2.46 Å (O–Pr, the film's atom first); contacts within 1.17 times their covalent radii and 0.7 Å of both atoms' shortest: O–Pr 4.3 per nm² at 2.46–2.56 Å, Ba–O 3.3 per nm² at 2.68–3.11 Å", "structure": {"cell_A": [[5.995, 7.688, 0.0], [-5.995, 7.688, 0.0], [0.0, 0.0, 51.2]], "symbols": "O Pr S Pr O O Pr S Pr O O Pr S Pr O O Pr S Pr O O Pr S Pr O O Pr S Pr O O Pr S Pr O O Pr S Pr O O Pr S Pr O O Pr S Pr O O Pr S Pr O O Pr S Pr O O Pr S Pr O O Pr S Pr O O Pr S Pr O O Pr S Pr O O Pr S Pr O O Pr S Pr O O Ba O Nb O O Ba O O Nb O Ba O O Ba O Nb O O Ba O O Nb O Ba O O Ba O Nb O O Ba O O Nb O Ba O O Ba O Nb O O Ba O O Nb O Ba O O Ba O Nb O O Ba O O Nb O Ba O O Ba O Nb O O Ba O O Nb O Ba O O Ba O Nb O O Ba O O Nb O Ba O O Ba O Nb O O Ba O O Nb O Ba O", "substrate_atoms": 90, "positions_from_the_learned_potential_A": [[2.0, 11.17, 6.84], [-0.0, 10.08, 7.4], [2.0, 7.76, 7.45], [-4.0, 5.55, 7.82], [-0.0, 12.2, 8.59], [-0.0, 9.57, 9.76], [2.0, 8.48, 10.51], [-4.0, 6.25, 10.7], [-0.0, 11.7, 10.9], [2.0, 10.61, 11.64], [2.0, 7.99, 12.91], [-4.0, 6.91, 13.65], [-0.0, 12.36, 13.82], [2.0, 10.13, 13.98], [0.0, 9.05, 14.73], [-4.0, 6.43, 16.0], [0.0, 13.04, 16.75], [2.0, 10.8, 16.91], [-0.0, 8.57, 17.08], [0.0, 15.18, 17.82], [-0.01, 12.59, 19.1], [2.0, 11.47, 19.85], [-0.01, 9.26, 20.02], [-0.02, 14.72, 20.21], [-3.99, 5.94, 20.9], [2.03, 10.96, 22.14], [-0.04, 9.93, 22.96], [-2.1, 7.75, 23.27], [-3.99, 5.46, 23.2], [0.12, 12.04, 23.94], [-2.0, 11.17, 6.84], [-4.0, 10.08, 7.4], [-2.0, 7.76, 7.45], [3.99, 5.55, 7.82], [2.0, 4.51, 8.59], [-4.0, 9.57, 9.76], [-2.0, 8.48, 10.51], [3.99, 6.25, 10.7], [2.0, 4.01, 10.9], [-2.0, 10.61, 11.64], [-2.0, 7.99, 12.91], [4.0, 6.91, 13.65], [2.0, 4.68, 13.82], [-2.0, 10.13, 13.98], [-4.0, 9.05, 14.73], [4.0, 6.43, 16.0], [2.0, 5.35, 16.75], [-2.0, 10.8, 16.91], [-4.0, 8.57, 17.08], [2.0, 7.49, 17.82], [1.99, 4.93, 19.14], [-1.99, 11.55, 19.87], [-4.0, 9.29, 19.96], [1.99, 7.03, 20.3], [4.01, 5.96, 21.03], [-1.99, 11.03, 22.18], [-4.01, 9.96, 22.71], [-5.9, 7.72, 23.16], [4.06, 5.45, 23.54], [2.04, 4.17, 24.15], [-0.0, 3.48, 6.84], [3.99, 10.08, 7.4], [-0.0, 0.07, 7.45], [-0.0, 5.55, 7.82], [-2.0, 4.51, 8.59], [4.0, 9.57, 9.76], [-0.0, 0.79, 10.51], [-0.0, 6.25, 10.7], [-2.0, 4.01, 10.9], [0.0, 2.92, 11.64], [-0.0, 0.3, 12.91], [0.0, 6.91, 13.65], [-2.0, 4.68, 13.82], [-0.0, 2.44, 13.98], [4.0, 9.05, 14.73], [-0.0, 6.43, 16.0], [-2.0, 5.35, 16.75], [-0.0, 3.12, 16.91], [4.0, 8.57, 17.08], [-2.0, 7.49, 17.82], [-1.98, 4.91, 19.11], [-0.02, 3.87, 19.88], [4.01, 9.26, 20.02], [-1.97, 7.03, 20.23], [-0.01, 5.96, 21.06], [-0.01, 3.36, 22.22], [4.06, 9.91, 22.96], [1.99, 7.72, 23.34], [-0.03, 5.41, 23.64], [-2.12, 4.35, 24.04], [1.82, 4.26, 44.36], [-0.5, 3.3, 43.8], [1.83, 7.11, 43.34], [2.32, 5.38, 43.0], [0.8, 2.01, 42.01], [4.01, 9.51, 42.16], [5.6, 7.28, 41.84], [-1.84, 5.14, 42.55], [1.15, 4.97, 41.6], [-3.56, 9.34, 41.19], [-3.69, 7.73, 40.32], [-0.64, 3.49, 40.15], [-3.4, 10.58, 39.83], [-0.72, 6.06, 39.49], [2.34, 5.47, 39.11], [-0.6, 1.3, 38.88], [5.34, 7.32, 38.13], [-2.19, 4.01, 37.38], [0.86, 4.01, 37.4], [-3.66, 9.42, 37.24], [-5.13, 7.13, 37.09], [3.81, 7.13, 37.1], [-0.66, 3.82, 36.36], [-0.66, 2.16, 35.59], [-3.65, 5.7, 35.37], [-0.65, 5.09, 35.01], [-3.65, 8.27, 34.7], [5.34, 7.66, 34.34], [2.34, 11.2, 34.12], [-3.66, 9.54, 33.35], [0.81, 13.91, 32.6], [3.86, 6.22, 32.62], [-0.66, 3.94, 32.47], [3.86, 9.34, 32.32], [0.82, 1.66, 32.32], [2.34, 6.03, 31.58], [2.32, 4.32, 30.93], [5.3, 7.89, 30.6], [-3.67, 7.31, 30.21], [-0.57, 2.83, 29.94], [-3.63, 9.91, 29.67], [-0.6, 5.72, 29.11], [-0.61, 3.99, 28.5], [4.2, 8.24, 28.0], [-5.06, 7.99, 26.81], [-3.47, 6.14, 27.9], [0.97, 3.63, 27.6], [-2.26, 3.77, 27.68], [5.09, 8.01, 26.4], [4.33, 6.41, 25.85], [2.16, 10.47, 25.88], [4.53, 9.43, 25.34], [1.82, 11.94, 44.36], [-0.5, 10.99, 43.8], [-4.17, 7.11, 43.34], [-3.68, 5.38, 43.0], [0.8, 9.7, 42.01], [-1.99, 9.51, 42.16], [-0.4, 7.28, 41.84], [-1.84, 12.83, 42.55], [1.15, 12.66, 41.6], [2.43, 9.34, 41.19], [2.3, 7.73, 40.32], [-0.64, 11.18, 40.15], [2.59, 10.58, 39.83], [-0.72, 13.75, 39.49], [-3.66, 5.47, 39.11], [-0.6, 8.99, 38.88], [-0.66, 7.32, 38.13], [-2.19, 11.7, 37.38], [0.86, 11.69, 37.4], [2.34, 9.42, 37.24], [0.86, 7.13, 37.09], [-2.18, 7.13, 37.1], [-0.66, 11.51, 36.36], [-0.66, 9.85, 35.59], [2.34, 5.7, 35.37], [-0.65, 12.78, 35.01], [2.34, 8.27, 34.7], [-0.66, 7.66, 34.34], [2.34, 3.51, 34.12], [2.34, 9.54, 33.35], [0.81, 6.23, 32.6], [-2.14, 6.22, 32.62], [-0.66, 11.63, 32.47], [-2.13, 9.34, 32.32], [0.82, 9.35, 32.32], [-3.66, 6.03, 31.58], [2.41, 12.08, 30.79], [-0.61, 7.83, 30.61], [2.28, 7.25, 30.18], [-0.55, 10.32, 29.9], [2.42, 9.84, 29.55], [-0.72, 13.22, 29.74], [-0.64, 11.72, 28.7], [-1.98, 8.28, 27.61], [1.08, 8.5, 27.61], [2.33, 6.09, 27.63], [0.92, 11.74, 27.71], [-2.25, 11.49, 27.8], [-0.41, 8.11, 26.59], [-0.1, 6.39, 25.97], [-3.43, 9.99, 26.06], [-0.43, 9.5, 25.37]], "relaxed_positions_A": [[2.0, 11.17, 6.84], [-0.0, 10.08, 7.4], [2.0, 7.76, 7.45], [-4.0, 5.55, 7.82], [-0.0, 12.2, 8.59], [-0.0, 9.57, 9.76], [2.0, 8.48, 10.51], [-4.0, 6.25, 10.7], [-0.0, 11.7, 10.9], [2.0, 10.61, 11.64], [2.0, 7.99, 12.91], [-4.0, 6.91, 13.65], [0.0, 12.36, 13.82], [2.0, 10.13, 13.98], [0.0, 9.05, 14.73], [-4.0, 6.43, 16.0], [0.0, 13.04, 16.75], [2.0, 10.8, 16.91], [0.0, 8.57, 17.08], [0.0, 15.18, 17.82], [-0.01, 12.56, 19.08], [2.01, 11.45, 19.8], [-0.01, 9.24, 19.99], [-0.03, 14.69, 20.18], [-3.99, 5.93, 20.84], [2.02, 10.92, 22.09], [-0.04, 9.9, 22.88], [-2.12, 7.72, 23.22], [-3.99, 5.42, 23.1], [0.13, 12.02, 23.9], [-2.0, 11.17, 6.84], [-4.0, 10.08, 7.4], [-2.0, 7.76, 7.45], [3.99, 5.55, 7.82], [2.0, 4.51, 8.59], [-4.0, 9.57, 9.76], [-2.0, 8.48, 10.51], [3.99, 6.25, 10.7], [2.0, 4.01, 10.9], [-2.0, 10.61, 11.64], [-2.0, 7.99, 12.91], [4.0, 6.91, 13.65], [2.0, 4.68, 13.82], [-2.0, 10.13, 13.98], [-4.0, 9.05, 14.73], [4.0, 6.43, 16.0], [2.0, 5.35, 16.75], [-2.0, 10.8, 16.91], [-4.0, 8.57, 17.08], [2.0, 7.49, 17.82], [1.99, 4.91, 19.12], [-1.99, 11.53, 19.83], [-4.0, 9.28, 19.93], [1.99, 7.01, 20.26], [4.0, 5.95, 21.0], [-1.99, 10.99, 22.13], [-4.01, 9.91, 22.63], [-5.9, 7.7, 23.12], [4.06, 5.41, 23.43], [2.05, 4.15, 24.08], [-0.0, 3.48, 6.84], [3.99, 10.08, 7.4], [-0.0, 0.07, 7.45], [-0.0, 5.55, 7.82], [-2.0, 4.51, 8.59], [4.0, 9.57, 9.76], [-0.0, 0.79, 10.51], [-0.0, 6.25, 10.7], [-2.0, 4.01, 10.9], [0.0, 2.92, 11.64], [0.0, 0.3, 12.91], [0.0, 6.91, 13.65], [-2.0, 4.68, 13.82], [0.0, 2.44, 13.98], [4.0, 9.05, 14.73], [0.0, 6.43, 16.0], [-2.0, 5.35, 16.75], [0.0, 3.12, 16.91], [4.0, 8.57, 17.08], [-2.0, 7.49, 17.82], [-1.98, 4.89, 19.09], [-0.02, 3.85, 19.85], [4.02, 9.24, 20.0], [-1.97, 7.01, 20.19], [-0.02, 5.95, 21.04], [-0.01, 3.33, 22.16], [4.07, 9.89, 22.9], [1.99, 7.7, 23.27], [-0.02, 5.38, 23.52], [-2.13, 4.33, 23.98], [1.81, 4.2, 44.26], [-0.5, 3.25, 43.7], [1.82, 7.05, 43.24], [2.31, 5.33, 42.9], [0.8, 1.95, 41.91], [4.01, 9.46, 42.06], [5.59, 7.23, 41.74], [-1.84, 5.08, 42.45], [1.15, 4.92, 41.5], [-3.57, 9.29, 41.09], [-3.7, 7.68, 40.22], [-0.64, 3.43, 40.05], [-3.41, 10.53, 39.73], [-0.73, 6.0, 39.38], [2.33, 5.42, 39.01], [-0.6, 1.25, 38.78], [5.33, 7.27, 38.03], [-2.19, 3.96, 37.28], [0.86, 3.95, 37.3], [-3.66, 9.36, 37.14], [-5.14, 7.08, 36.99], [3.81, 7.08, 37.0], [-0.66, 3.76, 36.25], [-0.66, 2.1, 35.49], [-3.66, 5.64, 35.27], [-0.65, 5.04, 34.91], [-3.66, 8.21, 34.6], [5.34, 7.6, 34.24], [2.34, 11.14, 34.02], [-3.66, 9.48, 33.25], [0.81, 13.86, 32.5], [3.85, 6.16, 32.52], [-0.66, 3.89, 32.37], [3.86, 9.29, 32.22], [0.81, 1.6, 32.22], [2.34, 5.98, 31.48], [2.29, 4.25, 30.86], [5.29, 7.83, 30.48], [-3.67, 7.24, 30.09], [-0.59, 2.77, 29.85], [-3.64, 9.85, 29.55], [-0.6, 5.66, 29.04], [-0.61, 3.93, 28.41], [4.22, 8.17, 27.93], [-5.07, 7.98, 26.71], [-3.44, 6.13, 27.74], [0.97, 3.58, 27.53], [-2.26, 3.72, 27.59], [5.08, 7.97, 26.3], [4.32, 6.36, 25.76], [2.12, 10.5, 25.75], [4.45, 9.37, 25.27], [1.81, 11.89, 44.26], [-0.5, 10.93, 43.7], [-4.17, 7.05, 43.24], [-3.68, 5.33, 42.9], [0.8, 9.64, 41.91], [-1.99, 9.46, 42.06], [-0.4, 7.23, 41.74], [-1.84, 12.77, 42.45], [1.15, 12.61, 41.5], [2.43, 9.29, 41.09], [2.3, 7.68, 40.22], [-0.64, 11.12, 40.05], [2.59, 10.53, 39.73], [-0.73, 13.69, 39.38], [-3.66, 5.42, 39.01], [-0.6, 8.94, 38.78], [-0.66, 7.27, 38.03], [-2.19, 11.65, 37.28], [0.86, 11.64, 37.3], [2.34, 9.36, 37.14], [0.86, 7.08, 36.99], [-2.18, 7.08, 37.0], [-0.66, 11.45, 36.25], [-0.66, 9.79, 35.49], [2.34, 5.64, 35.27], [-0.65, 12.72, 34.91], [2.34, 8.21, 34.6], [-0.66, 7.6, 34.24], [2.34, 3.45, 34.02], [2.34, 9.48, 33.25], [0.81, 6.17, 32.5], [-2.14, 6.16, 32.52], [-0.66, 11.57, 32.37], [-2.14, 9.29, 32.22], [0.81, 9.29, 32.22], [-3.66, 5.98, 31.48], [2.4, 11.99, 30.77], [-0.61, 7.78, 30.5], [2.28, 7.21, 30.09], [-0.56, 10.25, 29.81], [2.42, 9.8, 29.43], [-0.76, 13.11, 29.76], [-0.64, 11.67, 28.64], [-1.95, 8.27, 27.53], [1.08, 8.47, 27.51], [2.32, 6.05, 27.52], [0.93, 11.73, 27.68], [-2.25, 11.45, 27.73], [-0.41, 8.07, 26.49], [-0.11, 6.35, 25.88], [-3.42, 10.0, 25.96], [-0.42, 9.46, 25.27]], "largest_force_eV_per_A": 0.037}, "run_times": ["structure search with the learned potential PET-MAD and D3 (194 atoms): 624 s on 16 vCPUs (AMD EPYC).", "r²SCAN+rVV10 potentials and edges of a bulk crystal in our DFT code, 2 runs (5 to 13 atoms): 5 to 6 s each on 16 vCPUs (AMD EPYC).", "HSE06 band edges of a bulk crystal in our DFT code (5 atoms): 16 s on 16 vCPUs (AMD EPYC).", "HSE06 band edges of a bulk crystal in our DFT code (13 atoms): 11 s on 16 vCPUs (AMD EPYC).", "r²SCAN+rVV10 relaxation of a slab in our DFT code, 3 runs (90 to 194 atoms): 75 to 625 s each on 16 vCPUs (AMD EPYC).", "r²SCAN+rVV10 single point of a slab in our DFT code, 3 runs (90 to 194 atoms): 33 to 148 s each on 16 vCPUs (AMD EPYC)."]}